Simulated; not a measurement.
{"material": "amorphous Si₈₀Ta₂₀ oxynitride with 10% N", "family": "silicate, aluminate and oxynitride glasses", "design": {"Al": 0, "Mg": 0, "Sr": 0, "La": 0, "Y": 0, "Sc": 0, "Ta": 20, "Ti": 0, "nitrogen": 10}, "nominal_atomic_percent": {"Si": 26.67, "Ta": 6.67, "O": 60.0, "N": 6.67}, "method": "One small cell of this glass, which a learned potential quenched from the melt. r²SCAN in the DFT code relaxed the atoms without spin, in a cell whose volume the potential had set, and HSE06 was run on the result. A gap lies between a cell's highest filled and lowest empty levels at Γ, so tail and defect states count. The formation energy is from the elements' crystals and O₂ and N₂ molecules, with no correction. The quench is many orders of magnitude faster than any real melt's, and the glass has no hydrogen or pores, so a deposited film may be denser or lighter. This composition may crystallise, unmix or lose nitrogen when it is really melted.", "check_against_measurements": "None of these values has been checked against measurements.", "atoms_in_the_cell": {"N": 5, "O": 47, "Si": 21, "Ta": 5}, "shows_crystalline_order": false, "formation_energy_ev_per_atom": -2.682, "r2scan_gap_ev": 3.621, "hse06_gap_ev": 4.606, "relaxation": {"converged": true, "steps": 8, "energy_change_ev": -0.295, "largest_force_left_ev_per_angstrom": 0.062}, "structure_from_the_learned_potential": {"cubic_cell_side_angstrom": 10.56, "positions_angstrom": {"N": [[3.944, 3.867, 7.268], [2.601, 7.019, 3.871], [7.988, 0.59, 6.605], [8.16, 2.846, 1.405], [5.544, 6.667, 3.643]], "O": [[2.188, 2.958, 9.124], [0.956, 2.787, 4.866], [1.616, 5.338, 6.913], [8.848, 8.807, 5.505], [0.049, 8.21, 3.671], [8.391, 4.234, 9.397], [3.249, 9.365, 8.24], [7.053, 4.405, 3.428], [4.137, 1.317, 8.709], [0.16, 4.57, 0.605], [1.63, 0.234, 4.738], [3.855, 6.412, 6.254], [1.517, 4.528, 2.864], [1.376, 1.412, 7.115], [3.121, 2.933, 1.372], [3.829, 9.434, 4.526], [6.34, 7.371, 9.641], [3.513, 6.017, 8.784], [1.965, 0.87, 0.222], [0.83, 2.094, 2.276], [1.865, 7.712, 9.798], [3.398, 2.015, 5.43], [7.277, 5.814, 7.728], [7.988, 2.071, 4.084], [6.383, 8.375, 1.655], [1.086, 7.844, 7.309], [2.007, 9.228, 2.521], [7.94, 8.508, 7.919], [10.096, 6.492, 5.495], [5.91, 7.781, 6.806], [5.908, 2.561, 6.059], [4.62, 4.221, 4.498], [6.482, 9.045, 4.399], [3.187, 0.832, 2.691], [0.982, 6.873, 1.677], [8.212, 7.274, 3.474], [4.208, 7.468, 0.457], [9.65, 3.874, 3.38], [5.634, 10.268, 7.36], [10.062, 1.911, 9.622], [2.728, 5.36, 0.575], [5.215, 9.722, 10.005], [4.995, 4.707, 1.853], [9.911, 5.812, 7.981], [4.564, 3.706, 9.926], [0.812, 9.975, 8.847], [8.643, 3.697, 6.848]], "Si": [[3.193, 5.41, 7.302], [8.16, 3.296, 3.01], [1.83, 1.608, 5.574], [1.755, 8.727, 8.505], [6.702, 7.895, 3.247], [3.975, 4.12, 0.792], [0.397, 6.416, 6.882], [8.578, 4.913, 7.932], [0.582, 3.29, 3.39], [2.683, 10.18, 3.649], [9.406, 7.668, 4.552], [3.768, 2.917, 8.706], [1.262, 5.324, 1.501], [4.593, 10.288, 8.563], [5.547, 4.984, 3.374], [4.448, 3.199, 5.766], [1.42, 7.78, 2.976], [3.094, 6.75, 10.132], [6.831, 7.34, 8.077], [2.269, 1.605, 1.615], [5.6, 8.301, 0.2]], "Ta": [[1.168, 1.288, 9.04], [7.172, 9.404, 6.325], [9.352, 3.325, 0.12], [7.738, 2.253, 5.942], [4.098, 7.511, 4.748]]}}, "structure_relaxed_by_dft": {"cubic_cell_side_angstrom": 10.56, "positions_angstrom": {"N": [[3.916, 3.805, 7.281], [2.666, 7.081, 4.042], [8.014, 0.648, 6.494], [8.239, 3.006, 1.354], [5.549, 6.645, 3.642]], "O": [[2.188, 2.91, 9.184], [0.902, 2.801, 4.947], [1.615, 5.327, 6.901], [8.81, 8.797, 5.438], [0.075, 8.189, 3.667], [8.283, 4.338, 9.358], [3.273, 9.309, 8.208], [7.039, 4.38, 3.466], [4.083, 1.267, 8.714], [0.187, 4.642, 0.641], [1.612, 0.237, 4.796], [3.938, 6.349, 6.308], [1.535, 4.541, 2.939], [1.322, 1.453, 7.17], [3.049, 2.933, 1.377], [3.864, 9.468, 4.615], [6.305, 7.372, 9.5], [3.478, 5.951, 8.796], [1.845, 0.867, 0.31], [0.803, 2.115, 2.379], [1.872, 7.692, 9.802], [3.348, 2.006, 5.434], [7.273, 5.886, 7.557], [8.029, 2.051, 3.981], [6.423, 8.288, 1.579], [1.088, 7.832, 7.311], [2.081, 9.24, 2.62], [7.884, 8.563, 7.814], [10.088, 6.494, 5.492], [5.882, 7.842, 6.641], [5.874, 2.488, 6.017], [4.599, 4.188, 4.505], [6.454, 9.004, 4.318], [3.173, 0.872, 2.764], [1.143, 6.893, 1.746], [8.228, 7.234, 3.436], [4.238, 7.433, 0.42], [9.649, 3.947, 3.433], [5.649, 10.266, 7.344], [10.039, 1.948, 9.631], [2.761, 5.335, 0.6], [5.215, 9.695, 9.987], [4.997, 4.627, 1.876], [9.9, 5.813, 7.962], [4.582, 3.642, 9.944], [0.852, 9.964, 8.867], [8.6, 3.703, 6.829]], "Si": [[3.193, 5.368, 7.297], [8.192, 3.336, 2.989], [1.782, 1.609, 5.635], [1.776, 8.701, 8.503], [6.717, 7.84, 3.19], [3.974, 4.061, 0.809], [0.396, 6.41, 6.87], [8.532, 4.949, 7.863], [0.573, 3.322, 3.465], [2.726, 10.212, 3.749], [9.407, 7.65, 4.519], [3.753, 2.869, 8.734], [1.311, 5.331, 1.562], [4.61, 10.254, 8.536], [5.529, 4.966, 3.396], [4.428, 3.155, 5.763], [1.509, 7.797, 3.073], [3.096, 6.718, 10.136], [6.776, 7.384, 7.933], [2.209, 1.6, 1.696], [5.627, 8.263, 0.131]], "Ta": [[1.127, 1.274, 9.105], [7.182, 9.459, 6.229], [9.365, 3.471, 0.033], [7.721, 2.288, 5.844], [4.22, 7.555, 4.863]]}}, "run_times": ["a learned potential's quench at 7 K/ps in LAMMPS, 4 melts to a run, 4 runs (399 to 402 atoms): 3,984 to 4,121 s each on 4 vCPUs (AMD EPYC).", "a learned potential's quench of 6 small cells in LAMMPS (78 atoms): 296 s on 4 vCPUs (AMD EPYC).", "r²SCAN relaxation, 6 runs (78 to 81 atoms): 50 to 89 s each on 16 vCPUs (AMD EPYC).", "r²SCAN single point, 6 runs (78 to 81 atoms): 8 to 10 s each on 16 vCPUs (AMD EPYC, Intel Xeon).", "HSE06 single point, 6 runs (78 to 81 atoms): 13 to 26 s each on 16 vCPUs (AMD EPYC, Intel Xeon)."]}